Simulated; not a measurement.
{"series": "Adsorption of HCl on metals with adsorbed O, beyond DFT", "what_changes": "the metal, with its usual cover of O", "about": "These values are gathered from the members' own records, and the series may have further members that aren't given here. A pair of members is compared in the methods that have both. The methods disagree on it if two put it in opposite orders, each by more than any stated margin, and it's otherwise too close to tell if one is within that margin. Signs are counted likewise. A percentage is null where the mean size is within the margin. Agreement between methods doesn't show that they're right.", "quantities": [{"quantity": "adsorption energy, in eV", "methods_and_checks": ["Plane-wave PAW DFT, with one adsorbate in a periodic slab's cell. A learned potential proposed the poses, r²SCAN+rVV10 relaxed the best, and the other functionals took its lowest structure, which they relaxed again on metals and left as it was elsewhere, so another form may be lower in them. Each value is for the lowest structure found in which the adsorbate stays whole, counted from the clean slab and the free adsorbate, and is negative for binding. A member that reacted in every start, or in effect in its lowest structure, is missing. Reactions weren't searched for and no barrier was calculated, so a member with no remark on a lower product may be only metastable too. Members can also differ in their cell, as each one's coverage shows, and unlike surfaces in their slab's thickness and in how fully they're ended. The methods beyond DFT are single points on r²SCAN+rVV10's structures. The RPA takes the whole slab and PBEsol's orbitals, and rSE adds renormalised single excitations. A CCSD(T)-corrected value is RPA+rSE's on the slab, or failing that r²SCAN+rVV10's, plus CCSD(T)'s difference from it on a capped cluster."], "members": [{"member": "Mo(110), with half a layer of O in threefold hollows (2×1)", "note": "0.9 per nm²; Cl partly bonded to the surface's Mo at 2.98 Å, hydrogen-bonded; the search also met a lower product of a reaction, at -2.14 eV in r²SCAN+rVV10; in r²SCAN+rVV10 its class is unchecked against measurements; in RPA its class is unchecked against measurements", "RPA": -0.25, "r²SCAN+rVV10": -0.42, "rev-vdW-DF2": -0.35, "vdW-DF2": -0.28}, {"member": "Ru(0001), with a quarter layer of O in hcp hollows (2×2)", "note": "1.0 per nm²; Cl bonded to the surface's Ru at 2.56 Å, hydrogen-bonded; the search also met a lower product of a reaction, at -1.74 eV in r²SCAN+rVV10; in r²SCAN+rVV10 its class is unchecked against measurements; in RPA its class is unchecked against measurements", "RPA": -0.51, "r²SCAN+rVV10": -0.74, "rev-vdW-DF2": -0.62, "vdW-DF2": -0.4, "RPBE": -0.08}, {"member": "W(110), with half a layer of O in threefold hollows (2×1)", "note": "0.9 per nm²; Cl partly bonded to the surface's W at 3.22 Å, hydrogen-bonded; the search also met a lower product of a reaction, at -2.22 eV in r²SCAN+rVV10; in r²SCAN+rVV10 its class is unchecked against measurements; in RPA its class is unchecked against measurements", "RPA": -0.2, "r²SCAN+rVV10": -0.35, "rev-vdW-DF2": -0.29, "vdW-DF2": -0.26}], "agreement": {"margin": 0.05, "all methods": {"on_each_member's_sign": {"agree": 3, "disagree": 0}, "on_each_pair's_order": {"agree": 2, "disagree": 0, "too_close_to_tell": 1}}, "r²SCAN+rVV10 against RPA": {"on_each_member's_sign": {"agree": 3, "disagree": 0}, "on_each_pair's_order": {"agree": 2, "disagree": 0, "too_close_to_tell": 1}, "mean_difference": -0.183, "mean_absolute_difference_as_percent_of_the_mean_size": 57.3, "mean_absolute_difference_in_changes_between_members_as_percent_of_their_mean_size": 25.8}, "rev-vdW-DF2 against RPA": {"on_each_member's_sign": {"agree": 3, "disagree": 0}, "on_each_pair's_order": {"agree": 2, "disagree": 0, "too_close_to_tell": 1}, "mean_difference": -0.1, "mean_absolute_difference_as_percent_of_the_mean_size": 31.2, "mean_absolute_difference_in_changes_between_members_as_percent_of_their_mean_size": 6.5}, "vdW-DF2 against RPA": {"on_each_member's_sign": {"agree": 3, "disagree": 0}, "on_each_pair's_order": {"agree": 2, "disagree": 0, "too_close_to_tell": 1}, "mean_difference": 0.00667, "mean_absolute_difference_as_percent_of_the_mean_size": 20.8, "mean_absolute_difference_in_changes_between_members_as_percent_of_their_mean_size": 54.8}}}]}